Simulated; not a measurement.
{"series": "Adsorption of CoCp(CO)2 on rutile SnO₂(110)", "what_changes": "how the surface is ended", "about": "These values are gathered from the members' own records, and the series may have further members that aren't given here. A pair of members is compared in the methods that have both. The methods disagree on it if two put it in opposite orders, each by more than any stated margin, and it's otherwise too close to tell if one is within that margin. Signs are counted likewise. A percentage is null where the mean size is within the margin. Agreement between methods doesn't show that they're right.", "quantities": [{"quantity": "adsorption energy, in eV", "methods_and_checks": ["Plane-wave PAW DFT, with one adsorbate in a periodic slab's cell. A learned potential proposed the poses, r²SCAN+rVV10 relaxed the best, and the other functionals took its lowest structure, which they relaxed again on metals and left as it was elsewhere, so another form may be lower in them. Each value is for the lowest structure found in which the adsorbate stays whole, counted from the clean slab and the free adsorbate, and is negative for binding. A member that reacted in every start, or in effect in its lowest structure, is missing. Reactions weren't searched for and no barrier was calculated, so a member with no remark on a lower product may be only metastable too. Members can also differ in their cell, as each one's coverage shows, and unlike surfaces in their slab's thickness and in how fully they're ended."], "members": [{"member": "bare rutile SnO₂(110)", "note": "0.8 per nm²; C bonded to the surface's O at 1.42 Å; its class is unchecked against measurements", "r²SCAN+rVV10": -1.8, "rev-vdW-DF2": -1.47, "RPBE-D3": -1.17, "HSE06-D3": -1.72, "ωB97M-V": -1.64}, {"member": "fluorinated rutile SnO₂(110), with 4.7 terminal F and 4.7 bridging F per nm²", "note": "0.8 per nm²; Co bonded to the surface's F at 2.21 Å; on a denser k-mesh than usual; this state may have a partly filled band, so its energy may depend more than usual on the coverage; its class is unchecked against measurements; its own record has a doubt", "r²SCAN+rVV10": -1.55, "rev-vdW-DF2": -1.55, "RPBE-D3": -1.49}, {"member": "hydroxylated rutile SnO₂(110), with 4.7 terminal OH and 4.7 bridging OH per nm²", "note": "0.8 per nm²; hydrogen-bonded; its class is unchecked against measurements; its own record has a doubt", "r²SCAN+rVV10": -0.64, "rev-vdW-DF2": -0.53, "RPBE-D3": -0.56, "HSE06-D3": -0.67}], "agreement": {"margin": 0.05, "all methods": {"on_each_member's_sign": {"agree": 3, "disagree": 0}, "on_each_pair's_order": {"agree": 2, "disagree": 1}}, "rev-vdW-DF2 against r²SCAN+rVV10": {"on_each_member's_sign": {"agree": 3, "disagree": 0}, "on_each_pair's_order": {"agree": 2, "disagree": 1}, "mean_difference": 0.147, "mean_absolute_difference_as_percent_of_the_mean_size": 11.0, "mean_absolute_difference_in_changes_between_members_as_percent_of_their_mean_size": 28.4}, "RPBE-D3 against r²SCAN+rVV10": {"on_each_member's_sign": {"agree": 3, "disagree": 0}, "on_each_pair's_order": {"agree": 2, "disagree": 1}, "mean_difference": 0.257, "mean_absolute_difference_as_percent_of_the_mean_size": 19.3, "mean_absolute_difference_in_changes_between_members_as_percent_of_their_mean_size": 49.1}, "HSE06-D3 against r²SCAN+rVV10": {"on_each_member's_sign": {"agree": 2, "disagree": 0}, "on_each_pair's_order": {"agree": 1, "disagree": 0}, "mean_difference": 0.025, "mean_absolute_difference_as_percent_of_the_mean_size": 4.5, "mean_absolute_difference_in_changes_between_members_as_percent_of_their_mean_size": 9.5}}}]}